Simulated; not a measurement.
{"subject": "a clean grain boundary", "material": "RuAl (CsCl type)", "boundary": "Σ3 (55-1)/(117)[1-10] asymmetric tilt boundary", "method": "Plane-wave PAW DFT in our DFT code, at 0 K, without vibrations or spin–orbit coupling. The cell is a periodic bicrystal of 116 atoms, with two equivalent boundaries about 12 Å apart. r²SCAN relaxed its atoms (to 0.01 eV/Å, from a shaken start in place of the program's test for saddles) and its third vector, with the other two held at r²SCAN's bulk lattice. The boundary's energy is the bicrystal's excess over the perfect crystal, on the same k-points in the plane. The work of separation is the energy to part one boundary into two faces in the same repeat, so it has no plastic work and no larger reconstruction. The faces are as the cut leaves them, and may keep part of the boundary. r²SCAN relaxed the faces on a coarser mesh, and their energy is on the bicrystal's. The values in PBEsol and RPBE are single points on r²SCAN's structures, scaled evenly to each method's own bulk volume. The bicrystal's mesh has 56 k-points, a Gaussian smearing of 0.15 eV is extrapolated to none, and the smooth cutoff's middle is 450 eV in r²SCAN, 450 eV in PBEsol and 450 eV in RPBE. The search for lower electronic states was on for these energies.", "search": "Potentials only proposed the structures. 3,466 trials, many with annealing, varied the grains' slide and the boundary's number of atoms, in repeats of up to 2 coincidence cells, at the crystal's own composition. Most ran on the learned potential NEP89, and the learned potential PET-MAD ranked the best. The first two searches, which were independent, ended on the same energy. r²SCAN relaxed 4 candidates, and this is the lowest that ended soundly, or the simplest within 0.003 J/m² plus 0.7% of it. The cut is the weakest that the potential found among 97 flat and wavy ones.", "lab_check": "Our energies of conducting compounds' boundaries have no lab check, as we found no usable measurement.", "our_tests": "These are of samples from all our crystals. Of 62 boundaries searched again, about three times as long and from other seeds, 4 fell by 3 to 5% in energy and no other by over 1%. In 30, grains 1.7 times as thick changed the energy by 1.3% on average (at most 6.5%), and the excess volume by 0.03 Å (10% of its mean). Relaxing 13 again, with no symmetry and the program's own tolerances and test for saddles, left 12 within 0.5%, while one grain of the other transformed. On six, VASP's r²SCAN was within 3% of our DFT code's in the work of separation, and in the energy within 4%, or 0.003 J/m² for a twin of 0.02.", "doubts": ["Its work of separation is an upper bound, as a larger repeat or a further search may find a weaker cut."], "geometry": {"disorientation_deg": 60.0, "lower_grain's_directions": {"x": "[1-10]", "y": "[-1 -1 -10]"}, "r²SCAN_lattice_constants_A": [2.983, 2.983, 2.983], "in_series": ["the misorientation of the (111) twin, on other planes through [1-10], at 43.3° (the plane's inclination to (111))"]}, "boundary_energy_J_m2": {"r²SCAN": 1.428, "PBEsol": 1.419, "RPBE": 1.273}, "work_of_separation_J_m2": {"r²SCAN": 3.63, "PBEsol": 3.9, "RPBE": 3.1}, "agreement": "The methods agree on the sign of the boundary's energy, and span 11% of r²SCAN's value. The methods agree on the sign of the work of separation, and span 22% of r²SCAN's value.", "r²SCAN_form": {"about": "A bond joins unlike atoms within 3.23 Å, so any between like atoms go uncounted. An atom is disturbed if its nearest shells, of twelve or more atoms, lie, as a root mean square, over a tenth of the shortest bond from their places in either grain. A hole's radius is the distance from its middle to the nearest nucleus. Counts are for one boundary.", "excess_volume_A3_per_A2": 0.33, "repeat_in_coincidence_cells": 1, "repeat's_area_A2": 63.5, "the_boundary's_plane_is": "no mirror or glide plane", "disturbed_atoms_per_nm2": 37.8, "net_bonds_missing_per_nm2": 15.7, "bonds_cut_in_separation_per_nm2": 26.8, "shortest_distances_A": {"bicrystal": {"Al–Al": 2.49, "Al–Ru": 2.42, "Ru–Ru": 2.32}, "bulk": {"Al–Al": 2.98, "Al–Ru": 2.58, "Ru–Ru": 2.98}}, "roomiest_hole's_radius_A": {"bicrystal": 2.1, "bulk": 1.67}}, "r²SCAN_sites": {"about": "The 12 most disturbed of the boundary's unlike sites, and then the bulk's.", "columns": ["element", "height_over_the_boundary_A", "in_each_repeat", "bonds", "shortest_bond_A", "mean_bond_A", "voronoi_volume_A3"], "rows": [["Ru", -0.11, 1, 8, 2.6, 2.68, 14.2], ["Ru", 1.03, 1, 6, 2.51, 2.67, 13.5], ["Al", 0.48, 1, 6, 2.43, 2.59, 13.5], ["Ru", -0.2, 1, 6, 2.54, 2.68, 13.7], ["Ru", 1.1, 1, 7, 2.57, 2.7, 15.0], ["Al", -1.47, 1, 7, 2.42, 2.58, 13.1], ["Ru", -1.3, 1, 9, 2.58, 2.69, 14.4], ["Al", 1.86, 1, 7, 2.53, 2.66, 15.4], ["Al", -0.53, 1, 6, 2.5, 2.55, 14.9], ["Al", 0.64, 1, 7, 2.56, 2.65, 15.3], ["Ru", -1.93, 1, 7, 2.56, 2.63, 13.8], ["Ru", -0.68, 1, 7, 2.54, 2.62, 13.7], ["Ru", "bulk", null, 8, 2.58, 2.58, 13.3], ["Al", "bulk", null, 8, 2.58, 2.58, 13.3]]}, "r²SCAN_other_forms": [{"repeat_in_coincidence_cells": 1, "boundary_energy_J_m2": 1.486, "excess_volume_A3_per_A2": 0.37}, {"repeat_in_coincidence_cells": 2, "boundary_energy_J_m2": 1.491, "excess_volume_A3_per_A2": 0.2}], "r²SCAN_structure": {"about": "The relaxed bicrystal, in Cartesian Å. One boundary lies at z = 12.44, and the other at about 0.", "cell": [[4.219, 0.0, 0.0], [-2.109, 15.064, 0.0], [2.109, -4.779, 24.886]], "atoms": ["Al 1.05 11.37 0.33", "Ru -1.05 12.78 0.47", "Al 1.05 14.38 0.65", "Ru 1.05 0.85 0.78", "Ru 1.05 3.75 1.10", "Al 3.16 2.12 1.27", "Al 3.16 5.14 1.60", "Ru 1.05 6.58 1.72", "Al 3.16 8.16 1.90", "Ru 1.05 9.60 2.13", "Al -1.05 11.04 2.41", "Ru 1.05 12.57 2.52", "Al -1.05 14.07 2.75", "Ru 3.16 0.41 2.99", "Al 1.05 1.94 3.19", "Ru 3.16 3.39 3.41", "Al 1.05 4.82 3.65", "Ru 3.16 6.37 3.78", "Al 1.05 7.84 4.06", "Ru -1.05 9.30 4.23", "Al 1.05 10.80 4.46", "Ru -1.05 12.27 4.64", "Al 1.05 13.73 4.87", "Ru 1.05 0.15 5.06", "Al 3.16 1.62 5.29", "Ru 1.05 3.09 5.49", "Al 3.16 4.58 5.70", "Ru 1.05 6.05 5.90", "Al 3.16 7.53 6.12", "Ru 1.05 9.01 6.34", "Al -1.05 10.49 6.53", "Ru 1.05 11.98 6.74", "Al -1.05 13.44 6.94", "Ru 3.16 -0.15 7.17", "Al 1.05 1.34 7.37", "Ru 3.16 2.79 7.59", "Al 1.05 4.26 7.77", "Ru 3.16 5.76 8.01", "Al 1.05 7.22 8.17", "Ru 3.16 8.69 8.46", "Al 1.05 10.25 8.58", "Ru -1.05 11.67 8.83", "Al 1.05 13.13 9.05", "Ru 1.05 -0.41 9.24", "Al 3.16 0.99 9.48", "Ru 1.05 2.49 9.72", "Al 3.16 4.02 9.82", "Ru 1.05 5.46 10.10", "Al 3.16 6.91 10.34", "Ru 1.05 8.48 10.51", "Al 3.16 9.92 10.63", "Al -1.05 12.95 10.97", "Ru 1.05 11.31 11.14", "Ru 3.16 -0.85 11.45", "Al 1.05 0.68 11.58", "Ru 3.16 2.28 11.77", "Al 1.05 3.69 11.91", "Ru 1.05 6.94 12.24", "Ru 3.16 5.15 12.33", "Al 3.16 11.41 12.92", "Al 1.05 9.51 13.09", "Ru 3.16 0.70 13.48", "Ru 1.05 -1.05 13.54", "Al 3.16 7.40 13.63", "Ru 1.05 11.87 14.08", "Al 1.05 5.24 14.14", "Al 3.16 3.29 14.30", "Ru 3.16 9.72 14.66", "Al 1.05 1.16 14.85", "Ru 1.05 7.70 14.95", "Al 3.16 -1.02 15.31", "Ru 3.16 5.56 15.43", "Al 5.27 -2.93 15.60", "Ru 1.05 3.49 15.88", "Al 1.05 10.07 16.04", "Ru 3.16 1.47 16.18", "Al 3.16 7.92 16.49", "Ru 1.05 -0.62 16.67", "Al 1.05 5.91 16.89", "Ru 3.16 -2.70 17.12", "Al 3.16 3.81 17.32", "Ru 3.16 10.33 17.52", "Al 1.05 1.72 17.73", "Ru 1.05 8.26 17.93", "Al 3.16 -0.30 18.12", "Ru 3.16 6.17 18.35", "Al 5.27 -2.39 18.56", "Ru 1.05 4.11 18.77", "Al 1.05 10.59 19.00", "Ru 3.16 2.03 19.19", "Al 3.16 8.57 19.39", "Ru 5.27 -0.04 19.60", "Al 1.05 6.47 19.80", "Ru 3.16 -2.08 20.00", "Al 3.16 4.37 20.23", "Ru 3.16 10.91 20.45", "Al 1.05 2.37 20.63", "Ru 1.05 8.82 20.94", "Al 3.16 0.21 21.08", "Ru 3.16 6.79 21.24", "Al 5.27 -1.85 21.52", "Ru 1.05 4.72 21.69", "Al 3.16 -3.76 21.81", "Ru 3.16 2.58 22.17", "Al 3.16 9.12 22.27", "Ru 5.27 0.56 22.46", "Al 1.05 6.99 22.82", "Al 3.16 5.04 22.98", "Ru 3.16 -1.58 23.04", "Al 1.05 2.88 23.49", "Ru 5.27 -3.72 23.58", "Ru 1.05 9.58 23.64", "Al 3.16 0.77 24.04", "Al 5.27 -1.13 24.20", "Ru 1.05 5.14 24.79", "Ru 3.16 3.35 24.88"]}, "notes_on_the_results": {"doubts": ["In r²SCAN and RPBE the cleaved cell is spin-polarised."]}, "run_times": ["search for the boundary's low forms, on the learned potential NEP89 (in LAMMPS) and the learned potential PET-MAD, 4 runs: 1,272 to 1,651 s each on 16 vCPUs (AMD EPYC, Intel Xeon).", "r²SCAN relaxation of the bulk, in our DFT code (2 atoms): 21 s on 16 vCPUs (AMD EPYC).", "r²SCAN relaxation of one form of the boundary, with single points of it and of the perfect crystal, in our DFT code (236 atoms): 638 s on 32 vCPUs (AMD EPYC).", "r²SCAN relaxation of one form of the boundary, with single points of it and of the perfect crystal, in our DFT code, 3 runs (116 to 120 atoms): 401 to 566 s each on 16 vCPUs (AMD EPYC).", "r²SCAN single points of the bicrystal and the perfect crystal, in our DFT code, 3 runs (116 to 236 atoms): 2,447 to 5,048 s each on 32 vCPUs (AMD EPYC).", "search for the weakest cut, on the learned potential PET-MAD (116 atoms): 137 s on 16 vCPUs (AMD EPYC).", "r²SCAN relaxation and single point of the cleaved cell, in our DFT code (116 atoms): 2,385 s on 32 vCPUs (AMD EPYC).", "PBEsol relaxation of the bulk, in our DFT code (2 atoms): 11 s on 16 vCPUs (AMD EPYC).", "PBEsol single points of the bicrystal and the perfect crystal, in our DFT code (116 atoms): 1,110 s on 16 vCPUs (AMD EPYC).", "PBEsol single point of the cleaved cell, in our DFT code (116 atoms): 458 s on 32 vCPUs (AMD EPYC).", "RPBE relaxation of the bulk, in our DFT code (2 atoms): 16 s on 16 vCPUs (AMD EPYC).", "RPBE single points of the bicrystal and the perfect crystal, in our DFT code (116 atoms): 2,031 s on 16 vCPUs (AMD EPYC).", "RPBE single point of the cleaved cell, in our DFT code (116 atoms): 559 s on 32 vCPUs (AMD EPYC)."]}